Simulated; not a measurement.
{"material": "P6₃/mmc MoTe₂(0001) on I4₁/amd ScVO₄(100)", "family": "junctions of semiconductors and insulators", "design": {"substrate": "ScVO4", "film": "MoTe2", "fit": 1}, "method": "One abrupt interface between two stoichiometric slabs in vacuum, at 0 K, with the film strained to the substrate. Indices are on the axes of each space group's standard setting. Each crystal was relaxed beforehand in r²SCAN+rVV10 in VASP. The learned potential PET-MAD ranked its faces and endings, and with D3 chose the arrangement, and but for magnetic metals and some other magnets set the film's thinning and inner displacements and each slab's far face, which DFT holds as they are. r²SCAN+rVV10 in our DFT code (PAW, 480 eV, dipole correction) relaxed up to 6 Å on each side of the interface, and the same atoms of each slab alone, for up to three pairs of endings. The values are those of the pair with the highest work of separation less the cost of its two cuts, which is the potential's less what the bare slabs gain in DFT. Band edges are those of the unstrained bulk crystals in HSE06, plus any spin–orbit shift from r²SCAN in VASP, lined up by the atoms' potentials in each slab's middle, and followed to the interface along any field there.", "check_against_measurements": {"summary": "The valence offsets were compared with published measurements on 103 pairs, whatever face was measured, and the conduction offsets on 40, many of them derived from measured gaps. They were 0.91 and 0.93 eV off (root mean square). Half of the valence offsets were within 0.38 eV, but 19 missed by over 1 eV, and the worst by 3.9 eV. Sorted afterwards, those with a face that is said to be made neutral by a partly filled plane, or with a warning of a field, did no better than predicting no change, and those with a gap of over 6 eV were about 1.2 eV off. The work and the dipole are unchecked. About a fifth of the library was added after this comparison: most of its magnets, ordered alloys and semimetals, every crystal of over 24 atoms, and those with Pr, Nd or a noble gas.", "properties": {"valence offset": {"bar": "missed, with a mean error in a change of 0.92 eV, against a bar of 0.35 and 1.76 for predicting no change", "least_change_taken_as_resolved": "0.95 eV"}, "conduction offset": {"bar": "missed, with a mean error in a change of 0.70 eV, against a bar of 0.35 and 1.42 for predicting no change", "least_change_taken_as_resolved": "0.95 eV"}}}, "warnings": ["Nothing tests how far the two crystals would react in time, or whether this interface could be grown. Other faces, endings or oxygen contents can give very different values."], "caution": "Some of these results are doubtful; see the notes after them.", "substrate": {"formula": "ScVO4", "space_group": "I4_1/amd", "lattice_lengths_A": [6.775, 6.775, 6.118], "face": "(100)", "cells_in_the_ending": 1, "outer_planes_before_relaxing": "O₂, Sc₂V₂O₄ at 1.3 Å, O₂ at 2.6 Å", "on_the_relaxed_bare_face": "each element's outermost atom lies at a depth of 0.0 Å for O, 1.2 Å for V and 1.3 Å for Sc", "hse06_gap_eV": 4.14, "r2scan_rvv10_gap_without_spin_orbit_coupling_eV": 2.99, "spin_orbit_coupling_included": false, "bare_ionisation_energy_eV": 8.79, "bare_electron_affinity_eV": 4.65}, "film": {"formula": "MoTe2", "space_group": "P6_3/mmc", "lattice_lengths_A": [3.546, 3.546, 14.239], "face": "(0001)", "cells_in_the_ending": 1, "outer_planes_before_relaxing": "Te, Mo at 1.8 Å", "on_the_relaxed_bare_face": "each element's outermost atom lies at a depth of 0.0 Å for Te and 1.8 Å for Mo", "note": "The lattice lengths are the unstrained crystal's, and the bare levels the strained film's.", "hse06_gap_eV": 1.21, "r2scan_rvv10_gap_without_spin_orbit_coupling_eV": 0.9, "spin_orbit_coupling_included": true, "bare_ionisation_energy_eV": 5.04, "bare_electron_affinity_eV": 3.83}, "fit": "4 cells of MoTe₂(0001) on 1 of ScVO₄(100), with [1-100] along [001], in 41.4 Å² and 120 atoms; the film is strained by −0.4% and −4.5% in the plane and +2.1% along its normal", "values": {"valence_offset_eV": 3.49, "conduction_offset_eV": 0.56, "work_of_separation_J_per_m2": 0.34, "shortest_distance_across_A": 3.18, "interface_dipole_eV": -0.26, "alignment": "staggered (type II), with the lower conduction edge in ScVO₄ and the higher valence edge in MoTe₂"}, "standard_errors": {"valence_offset_eV": 0.2, "conduction_offset_eV": 0.2, "interface_dipole_eV": 0.2}, "definitions": {"valence_offset_eV": "The film's valence edge less the substrate's.", "conduction_offset_eV": "The film's conduction edge less the substrate's.", "work_of_separation_J_per_m2": "The energy to part the interface into two relaxed slabs, with the film still strained.", "shortest_distance_across_A": "The shortest distance between an atom of the substrate and one of the film.", "interface_dipole_eV": "How far joining raises the film's levels against the substrate's, from where a common vacuum level puts them.", "standard_errors": "Rough allowances for tied endings, a field in a slab, charge in r²SCAN's bands or a semimetal's gap on the k-mesh. They aren't statistical, and leave out the method's own error."}, "search": ["the learned potential PET-MAD, with D3's dispersion, relaxed 32 placings, and has a work of separation of 0.46 J/m² for this one", "ScVO₄ ends, before relaxing and in one cell of its face, in O₂, Sc₂V₂O₄ at 1.3 Å, O₂ at 2.6 Å", "MoTe₂ ends, before relaxing and in one cell of its face, in Te, Mo at 1.8 Å"], "other_endings": [], "bonding": "shortest distance across 3.18 Å (Te–O, the film's atom first); contacts within 1.17 times their covalent radii and 0.7 Å of both atoms' shortest: none", "structure": {"cell_A": [[6.118, 0.0, 0.0], [0.0, 6.775, 0.0], [0.0, 0.0, 60.48]], "symbols": "O O Sc Sc V V O O O O O O O O Sc Sc V V O O O O O O O O Sc Sc V V O O O O O O O O Sc Sc V V O O O O O O O O Sc Sc V V O O O O O O O O Sc Sc V V O O O O O O Te Mo Te Te Mo Te Te Mo Te Te Mo Te Te Mo Te Te Mo Te Te Mo Te Te Mo Te Te Mo Te Te Mo Te Te Mo Te Te Mo Te Te Mo Te Te Mo Te Te Mo Te Te Mo Te", "substrate_atoms": 72, "positions_from_the_learned_potential_A": [[4.9, 3.38, 6.6], [5.81, 6.77, 6.61], [1.47, 6.77, 7.92], [3.13, 3.38, 7.93], [6.1, 3.39, 7.75], [4.61, 6.77, 7.75], [1.12, 2.09, 7.7], [3.47, 1.29, 7.7], [1.12, 4.68, 7.7], [3.47, 5.48, 7.7], [5.66, 6.77, 9.14], [5.05, 3.39, 9.13], [1.95, 6.77, 9.92], [2.64, 3.39, 9.92], [4.61, 3.39, 11.2], [6.1, 6.77, 11.2], [3.06, 6.77, 11.22], [1.53, 3.39, 11.22], [4.15, 5.47, 11.23], [0.44, 4.69, 11.22], [4.15, 1.31, 11.22], [0.44, 2.08, 11.22], [2.62, 3.39, 12.52], [1.97, 0.0, 12.52], [5.02, 3.39, 13.29], [5.68, 0.0, 13.29], [1.53, 0.0, 14.6], [3.06, 3.39, 14.6], [0.0, 3.39, 14.6], [4.59, 0.0, 14.6], [1.09, 2.08, 14.6], [3.5, 1.31, 14.6], [1.09, 4.7, 14.6], [3.5, 5.47, 14.6], [5.68, 0.0, 15.91], [5.02, 3.39, 15.91], [1.97, 0.0, 16.68], [2.62, 3.39, 16.68], [4.59, 3.39, 17.99], [0.0, 0.0, 17.99], [3.06, 0.0, 17.99], [1.53, 3.39, 17.99], [4.15, 5.47, 17.99], [0.44, 4.7, 17.99], [4.15, 1.31, 17.99], [0.44, 2.08, 17.99], [2.62, 3.39, 19.3], [1.97, 0.0, 19.3], [5.02, 3.39, 20.07], [5.68, 0.0, 20.07], [1.55, 0.0, 21.35], [3.04, 3.39, 21.35], [0.0, 3.39, 21.36], [4.59, 0.0, 21.36], [1.08, 2.08, 21.37], [3.5, 1.31, 21.36], [1.09, 4.69, 21.36], [3.5, 5.47, 21.36], [5.7, 0.0, 22.67], [5.01, 3.39, 22.67], [1.99, 6.77, 23.46], [2.59, 3.39, 23.46], [4.53, 3.39, 24.64], [0.06, 0.0, 24.63], [3.04, 0.0, 24.82], [1.54, 3.39, 24.82], [4.18, 5.48, 24.88], [0.41, 4.69, 24.89], [4.17, 1.31, 24.87], [0.41, 2.09, 24.89], [2.73, 3.39, 26.01], [1.85, 0.01, 26.0], [3.46, 1.69, 53.88], [4.49, 6.77, 52.06], [3.46, 1.69, 50.23], [4.52, 0.0, 46.7], [3.48, 1.7, 44.88], [4.52, 0.01, 43.05], [3.48, 1.7, 39.44], [4.51, 0.0, 37.61], [3.48, 1.7, 35.78], [4.56, 0.01, 32.25], [3.53, 1.7, 30.42], [4.56, 0.01, 28.58], [3.46, 5.08, 53.88], [4.49, 3.39, 52.06], [3.46, 5.08, 50.23], [4.52, 3.39, 46.7], [3.48, 5.09, 44.88], [4.52, 3.39, 43.05], [3.48, 5.08, 39.44], [4.51, 3.39, 37.61], [3.48, 5.08, 35.78], [4.55, 3.39, 32.26], [3.53, 5.09, 30.42], [4.58, 3.39, 28.6], [0.4, 3.39, 53.88], [1.43, 1.69, 52.06], [0.4, 3.39, 50.23], [1.46, 1.7, 46.7], [0.42, 3.39, 44.88], [1.46, 1.7, 43.05], [0.42, 3.39, 39.44], [1.46, 1.7, 37.61], [0.42, 3.39, 35.78], [1.51, 1.69, 32.25], [0.47, 3.39, 30.45], [1.5, 1.71, 28.62], [0.4, 6.77, 53.88], [1.43, 5.08, 52.06], [0.4, 6.77, 50.23], [1.46, 5.09, 46.7], [0.42, 0.01, 44.88], [1.46, 5.09, 43.05], [0.42, 0.0, 39.44], [1.46, 5.08, 37.61], [0.42, 0.0, 35.78], [1.51, 5.09, 32.25], [0.46, 0.01, 30.43], [1.5, 5.08, 28.62]], "relaxed_positions_A": [[4.9, 3.38, 6.6], [5.81, 6.77, 6.61], [1.47, 6.77, 7.92], [3.13, 3.38, 7.93], [6.1, 3.39, 7.75], [4.61, 6.77, 7.75], [1.12, 2.09, 7.7], [3.47, 1.29, 7.7], [1.12, 4.68, 7.7], [3.47, 5.48, 7.7], [5.66, 6.77, 9.14], [5.05, 3.39, 9.13], [1.95, 6.77, 9.92], [2.64, 3.39, 9.92], [4.61, 3.39, 11.2], [6.1, 6.77, 11.2], [3.06, 6.77, 11.22], [1.53, 3.39, 11.22], [4.15, 5.47, 11.23], [0.44, 4.69, 11.22], [4.15, 1.31, 11.22], [0.44, 2.08, 11.22], [2.62, 3.39, 12.52], [1.97, 0.0, 12.52], [5.02, 3.39, 13.29], [5.68, 0.0, 13.29], [1.53, 0.0, 14.6], [3.06, 3.39, 14.6], [0.0, 3.39, 14.6], [4.59, 0.0, 14.6], [1.09, 2.08, 14.6], [3.5, 1.31, 14.6], [1.09, 4.7, 14.6], [3.5, 5.47, 14.6], [5.68, 0.0, 15.91], [5.02, 3.39, 15.91], [1.97, 0.0, 16.68], [2.62, 3.39, 16.68], [4.59, 3.39, 17.99], [0.0, 0.0, 17.99], [3.06, 0.0, 17.99], [1.53, 3.39, 17.99], [4.15, 5.47, 17.99], [0.44, 4.7, 17.99], [4.15, 1.31, 17.99], [0.44, 2.08, 17.99], [2.62, 3.39, 19.3], [1.97, 0.0, 19.3], [5.02, 3.39, 20.07], [5.68, 0.0, 20.07], [1.53, 0.0, 21.37], [3.04, 3.39, 21.38], [-0.01, 3.39, 21.37], [4.58, 0.0, 21.36], [1.08, 2.08, 21.36], [3.5, 1.31, 21.35], [1.08, 4.7, 21.36], [3.5, 5.47, 21.36], [5.68, 0.0, 22.67], [5.0, 3.39, 22.67], [1.99, 6.78, 23.43], [2.57, 3.39, 23.43], [4.53, 3.39, 24.69], [0.02, 0.0, 24.68], [3.02, 0.0, 24.81], [1.53, 3.39, 24.8], [4.16, 5.48, 24.86], [0.39, 4.69, 24.86], [4.16, 1.3, 24.86], [0.39, 2.1, 24.86], [2.71, 3.39, 25.98], [1.81, 0.0, 25.96], [3.52, 1.7, 53.89], [4.55, 6.78, 52.07], [3.52, 1.7, 50.24], [4.58, 0.01, 46.71], [3.54, 1.7, 44.89], [4.58, 0.01, 43.06], [3.54, 1.7, 39.45], [4.57, 0.01, 37.62], [3.54, 1.7, 35.79], [4.6, 0.01, 32.26], [3.57, 1.7, 30.43], [4.62, 0.01, 28.61], [3.52, 5.08, 53.89], [4.55, 3.39, 52.07], [3.52, 5.08, 50.24], [4.58, 3.4, 46.71], [3.54, 5.09, 44.89], [4.58, 3.4, 43.06], [3.54, 5.09, 39.45], [4.57, 3.39, 37.62], [3.54, 5.09, 35.79], [4.59, 3.39, 32.27], [3.57, 5.08, 30.43], [4.63, 3.39, 28.62], [0.46, 3.39, 53.89], [1.49, 1.7, 52.07], [0.46, 3.39, 50.24], [1.52, 1.7, 46.71], [0.48, 3.4, 44.89], [1.52, 1.7, 43.06], [0.48, 3.39, 39.45], [1.51, 1.7, 37.62], [0.48, 3.39, 35.79], [1.55, 1.7, 32.28], [0.51, 3.39, 30.47], [1.53, 1.71, 28.64], [0.46, 6.78, 53.89], [1.49, 5.08, 52.07], [0.46, 6.78, 50.24], [1.52, 5.09, 46.71], [0.48, 0.01, 44.89], [1.52, 5.09, 43.06], [0.48, 0.01, 39.45], [1.51, 5.09, 37.62], [0.48, 0.01, 35.79], [1.55, 5.09, 32.28], [0.51, 0.01, 30.45], [1.53, 5.08, 28.64]], "largest_force_eV_per_A": 0.029}, "notes_on_the_results": {"warnings": ["In r²SCAN's narrower gaps the two crystals' bands overlap, so charge that passes between them may make the offsets too small."]}, "run_times": ["structure search with the learned potential PET-MAD and D3 (120 atoms): 171 s on 16 vCPUs (AMD EPYC).", "r²SCAN+rVV10 potentials and edges of a bulk crystal in our DFT code, 2 runs (6 to 12 atoms): 4 to 7 s each on 16 vCPUs (AMD EPYC).", "HSE06 band edges of a bulk crystal in our DFT code, 2 runs (6 to 12 atoms): 10 to 31 s each on 16 vCPUs (AMD EPYC, Intel Xeon).", "r²SCAN+rVV10 relaxation of a slab in our DFT code, 3 runs (48 to 120 atoms): 48 to 802 s each on 16 vCPUs (AMD EPYC, Intel Xeon).", "r²SCAN+rVV10 single point of a slab in our DFT code, 3 runs (48 to 120 atoms): 31 to 516 s each on 16 vCPUs (AMD EPYC, Intel Xeon)."]}